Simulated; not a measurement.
{"material": "I4/mmm Cs₂HgO₂(110) on Cmc2₁ Bi₂GeO₅(100)", "family": "junctions of semiconductors and insulators", "design": {"substrate": "Bi2GeO5", "film": "Cs2HgO2", "fit": 1}, "method": "One abrupt interface between two stoichiometric slabs in vacuum, at 0 K, with the film strained to the substrate. Indices are on the axes of each space group's standard setting. Each crystal was relaxed beforehand in r²SCAN+rVV10 in VASP. The learned potential PET-MAD ranked its faces and endings, and with D3 chose the arrangement, and but for magnetic metals and some other magnets set the film's thinning and inner displacements and each slab's far face, which DFT holds as they are. r²SCAN+rVV10 in our DFT code (PAW, 480 eV, dipole correction) relaxed up to 6 Å on each side of the interface, and the same atoms of each slab alone, for up to three pairs of endings. The values are those of the pair with the highest work of separation less the cost of its two cuts, which is the potential's less what the bare slabs gain in DFT. Band edges are those of the unstrained bulk crystals in HSE06, plus any spin–orbit shift, lined up by the atoms' potentials in each slab's middle, and followed to the interface along any field there. The spin–orbit shifts of Bi₂GeO₅ are HSE06's own, on that build. They're how far the whole zone's edges move, against the mean potential, when the coupling is turned on. The spin–orbit shifts of Cs₂HgO₂ are from r²SCAN in VASP.", "check_against_measurements": {"summary": "The valence offsets were compared with published measurements on 103 pairs, whatever face was measured, and the conduction offsets on 40, many of them derived from measured gaps. They were 0.91 and 0.93 eV off (root mean square). Half of the valence offsets were within 0.38 eV, but 19 missed by over 1 eV, and the worst by 3.9 eV. Sorted afterwards, those with a face that is said to be made neutral by a partly filled plane, or with a warning of a field, did no better than predicting no change, and those with a gap of over 6 eV were about 1.2 eV off. The work and the dipole are unchecked. About a fifth of the library was added after this comparison: most of its magnets, ordered alloys and semimetals, every crystal of over 24 atoms, and those with Pr, Nd or a noble gas.", "properties": {"valence offset": {"bar": "missed, with a mean error in a change of 0.92 eV, against a bar of 0.35 and 1.76 for predicting no change", "least_change_taken_as_resolved": "0.95 eV"}, "conduction offset": {"bar": "missed, with a mean error in a change of 0.70 eV, against a bar of 0.35 and 1.42 for predicting no change", "least_change_taken_as_resolved": "0.95 eV"}}}, "known_limit": "Our DFT code often warns that a k-mesh, which is shifted off Γ, lacks the crystal's symmetry. For 107 bulk crystals with that warning, the HSE06 gaps were within 0.1 eV of VASP's. Its effect on the slabs is untested.", "warnings": ["Nothing tests how far the two crystals would react in time, or whether this interface could be grown. Other faces, endings or oxygen contents can give very different values."], "caution": "Some of these results are doubtful; see the notes after them.", "substrate": {"formula": "Bi2GeO5", "space_group": "Cmc2_1", "lattice_lengths_A": [15.671, 5.484, 5.356], "face": "(100)", "cells_in_the_ending": 1, "outer_planes_before_relaxing": "O₂, Bi₂ at 1.3 Å, O₂ at 2.4 Å (the cut goes through a plane of O₄, and leaves it partly filled, with O₂)", "on_the_relaxed_bare_face": "each element's outermost atom lies at a depth of 0.0 Å for O, 0.5 Å for Bi and 3.9 Å for Ge", "hse06_gap_eV": 3.43, "r2scan_rvv10_gap_without_spin_orbit_coupling_eV": 2.92, "spin_orbit_coupling_included": true, "bare_ionisation_energy_eV": 7.45, "bare_electron_affinity_eV": 4.02}, "film": {"formula": "Cs2HgO2", "space_group": "I4/mmm", "lattice_lengths_A": [4.358, 4.358, 14.579], "face": "(110)", "cells_in_the_ending": 1, "outer_planes_before_relaxing": "Cs₂HgO₂, Cs₂HgO₂ at 3.1 Å", "on_the_relaxed_bare_face": "each element's outermost atom lies at a depth of 0.0 Å for Cs, 0.1 Å for Hg and 0.1 Å for O", "note": "The lattice lengths are the unstrained crystal's, and the bare levels the strained film's.", "hse06_gap_eV": 3.41, "r2scan_rvv10_gap_without_spin_orbit_coupling_eV": 2.44, "spin_orbit_coupling_included": true, "bare_ionisation_energy_eV": 4.66, "bare_electron_affinity_eV": 1.25}, "fit": "2 cells of Cs₂HgO₂(110) on 3 of Bi₂GeO₅(100), with [1-1-1] along [01-1], in 88.1 Å² and 204 atoms; the film is strained by +2.3% and −4.2% in the plane and +0.2% along its normal", "values": {"valence_offset_eV": 0.51, "conduction_offset_eV": 0.49, "work_of_separation_J_per_m2": 0.85, "shortest_distance_across_A": 2.19, "interface_dipole_eV": -2.28, "alignment": "staggered (type II), with the lower conduction edge in Bi₂GeO₅ and the higher valence edge in Cs₂HgO₂"}, "standard_errors": {}, "definitions": {"valence_offset_eV": "The film's valence edge less the substrate's.", "conduction_offset_eV": "The film's conduction edge less the substrate's.", "work_of_separation_J_per_m2": "The energy to part the interface into two relaxed slabs, with the film still strained.", "shortest_distance_across_A": "The shortest distance between an atom of the substrate and one of the film.", "interface_dipole_eV": "How far joining raises the film's levels against the substrate's, from where a common vacuum level puts them."}, "search": ["the learned potential PET-MAD, with D3's dispersion, relaxed 32 placings, and has a work of separation of 0.76 J/m² for this one", "Bi₂GeO₅ ends, before relaxing and in one cell of its face, in O₂, Bi₂ at 1.3 Å, O₂ at 2.4 Å (the cut goes through a plane of O₄, and leaves it partly filled, with O₂)", "Cs₂HgO₂ ends, before relaxing and in one cell of its face, in Cs₂HgO₂, Cs₂HgO₂ at 3.1 Å"], "other_endings": [], "bonding": "shortest distance across 2.19 Å (O–Bi, the film's atom first); contacts within 1.17 times their covalent radii and 0.7 Å of both atoms' shortest: O–Bi 2.3 per nm² at 2.19–2.20 Å, Cs–O 10.2 per nm² at 2.87–3.60 Å, Cs–Bi 1.1 per nm² at 3.58 Å", "structure": {"cell_A": [[5.356, 5.484, 0.0], [-10.712, 5.484, 0.0], [0.0, 0.0, 56.0]], "symbols": "O O Bi Bi O O Ge Ge O O O O Bi Bi O O O O Bi Bi O O Ge Ge O O O O Bi Bi O O O O Bi Bi O O Ge Ge O O O O Bi Bi O O O O Bi Bi O O Ge Ge O O O O Bi Bi O O O O Bi Bi O O Ge Ge O O O O Bi Bi O O O O Bi Bi O O Ge Ge O O O O Bi Bi O O O O Bi Bi O O Ge Ge O O O O Bi Bi O O O O Bi Bi O O Ge Ge O O O O Bi Bi O O O O Bi Bi O O Ge Ge O O O O Bi Bi O O Cs Cs Hg O O Cs Cs Hg O O Cs Cs Hg O O Cs Cs Hg O O Cs Cs Hg O O Cs Cs Hg O O Cs Cs Hg O O Cs Cs Hg O O Cs Cs Hg O O Cs Cs Hg O O Cs Cs Hg O O Cs Cs Hg O O", "substrate_atoms": 144, "positions_from_the_learned_potential_A": [[-8.9, 4.87, 7.53], [-0.87, 6.12, 7.54], [-5.39, 9.95, 8.42], [-2.71, 6.51, 8.43], [-7.3, 5.01, 9.91], [-4.62, 5.96, 9.91], [-5.13, 7.18, 11.03], [-2.45, 9.28, 11.03], [-1.41, 7.83, 10.75], [-4.09, 8.62, 10.74], [-4.99, 6.64, 12.68], [-7.67, 4.34, 12.68], [-2.66, 6.71, 13.68], [-5.34, 9.74, 13.68], [-1.22, 5.54, 14.95], [-9.25, 5.43, 14.95], [-3.9, 8.17, 14.98], [-1.22, 8.28, 14.98], [-5.34, 7.0, 16.25], [-2.66, 9.45, 16.25], [-2.23, 7.29, 17.36], [-4.9, 9.16, 17.36], [-5.19, 9.94, 18.88], [-2.51, 6.51, 18.88], [-6.9, 4.99, 18.88], [-4.22, 5.98, 18.88], [-4.9, 9.16, 20.4], [-2.23, 7.29, 20.4], [-2.66, 9.45, 21.51], [-5.34, 7.0, 21.51], [-1.22, 8.28, 22.78], [-3.9, 8.17, 22.78], [-9.25, 5.43, 22.81], [-1.22, 5.54, 22.81], [-5.34, 9.74, 24.08], [-2.66, 6.71, 24.08], [-7.58, 4.46, 25.12], [-4.91, 6.52, 25.18], [-5.19, 7.31, 26.71], [-2.43, 9.17, 26.65], [-1.59, 7.61, 26.7], [-4.16, 8.8, 26.83], [-5.13, 6.45, 28.2], [-7.21, 4.57, 28.0], [-3.65, 5.41, 29.68], [-5.26, 10.11, 29.23], [-1.61, 5.2, 30.66], [-8.76, 5.0, 30.26], [1.81, 4.87, 7.53], [-6.22, 6.12, 7.54], [-0.03, 4.47, 8.42], [-8.06, 6.51, 8.43], [3.41, 5.01, 9.91], [-9.98, 5.96, 9.91], [0.23, 1.7, 11.03], [2.9, 3.8, 11.03], [-6.77, 7.83, 10.75], [1.27, 3.14, 10.74], [0.36, 1.16, 12.68], [3.04, 4.34, 12.68], [-8.02, 6.71, 13.68], [0.02, 4.26, 13.68], [-6.57, 5.54, 14.95], [1.46, 5.43, 14.95], [1.46, 2.69, 14.98], [-6.57, 8.28, 14.98], [0.02, 1.52, 16.25], [2.69, 3.97, 16.25], [-7.58, 7.29, 17.36], [0.45, 3.68, 17.36], [0.17, 4.46, 18.88], [-7.87, 6.51, 18.88], [3.81, 4.99, 18.88], [-9.58, 5.98, 18.88], [0.45, 3.68, 20.4], [-7.58, 7.29, 20.4], [2.69, 3.97, 21.51], [0.02, 1.52, 21.51], [-6.57, 8.28, 22.78], [1.46, 2.69, 22.78], [1.46, 5.43, 22.81], [-6.57, 5.54, 22.81], [0.02, 4.26, 24.08], [-8.02, 6.71, 24.08], [3.1, 4.58, 25.17], [0.39, 1.12, 25.16], [0.24, 1.82, 26.74], [2.87, 3.96, 26.78], [-6.89, 7.91, 26.75], [1.18, 3.37, 26.89], [-9.88, 6.24, 28.0], [3.27, 4.97, 28.12], [-7.46, 6.32, 29.16], [-0.16, 4.45, 29.36], [-6.12, 5.39, 30.53], [1.44, 5.06, 30.62], [-3.55, 4.87, 7.53], [-0.87, 0.64, 7.54], [-5.39, 4.47, 8.42], [2.65, 6.51, 8.43], [-1.94, 5.01, 9.91], [0.73, 5.96, 9.91], [0.23, 7.18, 11.03], [-2.45, 3.8, 11.03], [-1.41, 2.35, 10.75], [-4.09, 3.14, 10.74], [0.36, 6.64, 12.68], [-2.32, 4.34, 12.68], [2.69, 6.71, 13.68], [-5.34, 4.26, 13.68], [4.14, 5.54, 14.95], [-3.9, 5.43, 14.95], [-3.9, 2.69, 14.98], [-1.22, 2.79, 14.98], [0.02, 7.0, 16.25], [-2.66, 3.97, 16.25], [-2.23, 1.81, 17.36], [-4.9, 3.68, 17.36], [-5.19, 4.46, 18.88], [2.84, 6.51, 18.88], [-1.55, 4.99, 18.88], [1.13, 5.98, 18.88], [-4.9, 3.68, 20.4], [-2.23, 1.81, 20.4], [-2.66, 3.97, 21.51], [0.02, 7.0, 21.51], [-1.22, 2.79, 22.78], [-3.9, 2.69, 22.78], [-3.9, 5.43, 22.81], [4.14, 5.54, 22.81], [-5.34, 4.26, 24.08], [2.69, 6.71, 24.08], [-2.29, 4.38, 25.17], [0.46, 6.31, 25.29], [0.12, 7.1, 26.8], [-2.57, 3.66, 26.72], [-1.44, 2.31, 27.03], [-4.25, 3.09, 26.79], [0.35, 6.32, 28.34], [-2.37, 4.76, 28.05], [2.58, 6.68, 29.94], [-1.12, 8.8, 30.22], [4.5, 5.88, 30.55], [-4.35, 3.43, 30.05], [2.19, 6.95, 48.47], [1.31, 3.27, 48.46], [-2.27, 5.11, 48.34], [-0.44, 5.82, 48.31], [3.93, 4.39, 48.32], [3.58, 4.19, 45.3], [-0.07, 6.03, 45.29], [-0.93, 2.37, 45.4], [0.89, 3.12, 45.4], [-2.75, 1.62, 45.41], [2.26, 6.88, 42.22], [1.24, 3.33, 42.22], [-2.27, 5.11, 42.22], [-0.55, 6.08, 42.21], [-6.65, 9.61, 42.22], [3.6, 4.14, 39.13], [-0.1, 6.07, 39.13], [-0.93, 2.37, 39.13], [0.79, 3.34, 39.12], [-2.64, 1.38, 39.13], [2.31, 6.91, 35.96], [1.28, 3.25, 36.04], [-2.24, 5.14, 36.15], [-0.45, 5.95, 36.15], [3.93, 4.4, 36.0], [3.33, 4.19, 32.67], [-0.05, 5.83, 33.03], [-1.0, 2.25, 32.69], [0.79, 2.83, 33.24], [-2.87, 1.7, 32.2], [-5.85, 6.95, 48.47], [-1.36, 8.75, 48.46], [-4.95, 10.59, 48.34], [-8.48, 5.82, 48.31], [-4.1, 4.39, 48.32], [-4.46, 4.19, 45.3], [-8.11, 6.03, 45.29], [-3.61, 7.86, 45.4], [-1.79, 8.6, 45.4], [-5.43, 7.11, 45.41], [-5.77, 6.88, 42.22], [-1.44, 8.82, 42.22], [-4.94, 10.6, 42.22], [-8.58, 6.08, 42.21], [-3.97, 4.13, 42.22], [-4.43, 4.14, 39.13], [-8.13, 6.07, 39.13], [-3.61, 7.85, 39.13], [-1.89, 8.83, 39.12], [-5.31, 6.87, 39.13], [-5.78, 7.01, 36.03], [-1.38, 8.8, 36.02], [-4.95, 10.58, 35.99], [-8.45, 5.78, 36.03], [-4.03, 4.32, 36.1], [-4.19, 4.35, 33.1], [-8.0, 6.09, 32.97], [-3.35, 8.0, 32.71], [-1.45, 8.59, 32.36], [-5.15, 7.44, 33.17]], "relaxed_positions_A": [[-8.9, 4.87, 7.53], [-0.87, 6.12, 7.54], [-5.39, 9.95, 8.42], [-2.71, 6.51, 8.43], [-7.3, 5.01, 9.91], [-4.62, 5.96, 9.91], [-5.13, 7.18, 11.03], [-2.45, 9.28, 11.03], [-1.41, 7.83, 10.75], [-4.09, 8.62, 10.74], [-4.99, 6.64, 12.68], [-7.67, 4.34, 12.68], [-2.66, 6.71, 13.68], [-5.34, 9.74, 13.68], [-1.22, 5.54, 14.95], [-9.25, 5.43, 14.95], [-3.9, 8.17, 14.98], [-1.22, 8.28, 14.98], [-5.34, 7.0, 16.25], [-2.66, 9.45, 16.25], [-2.23, 7.29, 17.36], [-4.9, 9.16, 17.36], [-5.19, 9.94, 18.88], [-2.51, 6.51, 18.88], [-6.9, 4.99, 18.88], [-4.22, 5.98, 18.88], [-4.9, 9.16, 20.4], [-2.23, 7.29, 20.4], [-2.66, 9.45, 21.51], [-5.34, 7.0, 21.51], [-1.22, 8.28, 22.78], [-3.9, 8.17, 22.78], [-9.25, 5.43, 22.81], [-1.22, 5.54, 22.81], [-5.34, 9.74, 24.08], [-2.66, 6.71, 24.08], [-7.65, 4.45, 25.07], [-4.88, 6.51, 25.2], [-5.19, 7.3, 26.71], [-2.48, 9.21, 26.62], [-1.62, 7.66, 26.69], [-4.21, 8.81, 26.82], [-5.11, 6.5, 28.23], [-7.17, 4.62, 27.94], [-3.63, 5.4, 29.68], [-5.31, 10.11, 29.22], [-1.61, 5.12, 30.68], [-8.74, 4.93, 30.2], [1.81, 4.87, 7.53], [-6.22, 6.12, 7.54], [-0.03, 4.47, 8.42], [-8.06, 6.51, 8.43], [3.41, 5.01, 9.91], [-9.98, 5.96, 9.91], [0.23, 1.7, 11.03], [2.9, 3.8, 11.03], [-6.77, 7.83, 10.75], [1.27, 3.14, 10.74], [0.36, 1.16, 12.68], [3.04, 4.34, 12.68], [-8.02, 6.71, 13.68], [0.02, 4.26, 13.68], [-6.57, 5.54, 14.95], [1.46, 5.43, 14.95], [1.46, 2.69, 14.98], [-6.57, 8.28, 14.98], [0.02, 1.52, 16.25], [2.69, 3.97, 16.25], [-7.58, 7.29, 17.36], [0.45, 3.68, 17.36], [0.17, 4.46, 18.88], [-7.87, 6.51, 18.88], [3.81, 4.99, 18.88], [-9.58, 5.98, 18.88], [0.45, 3.68, 20.4], [-7.58, 7.29, 20.4], [2.69, 3.97, 21.51], [0.02, 1.52, 21.51], [-6.57, 8.28, 22.78], [1.46, 2.69, 22.78], [1.46, 5.43, 22.81], [-6.57, 5.54, 22.81], [0.02, 4.26, 24.08], [-8.02, 6.71, 24.08], [3.08, 4.52, 25.11], [0.37, 1.09, 25.15], [0.2, 1.79, 26.72], [2.86, 3.88, 26.71], [-6.9, 7.83, 26.68], [1.16, 3.31, 26.83], [-9.93, 6.29, 28.05], [3.28, 4.84, 28.07], [-7.49, 6.33, 29.14], [-0.12, 4.52, 29.34], [-6.14, 5.39, 30.51], [1.39, 5.21, 30.63], [-3.55, 4.87, 7.53], [-0.87, 0.64, 7.54], [-5.39, 4.47, 8.42], [2.65, 6.51, 8.43], [-1.94, 5.01, 9.91], [0.73, 5.96, 9.91], [0.23, 7.18, 11.03], [-2.45, 3.8, 11.03], [-1.41, 2.35, 10.75], [-4.09, 3.14, 10.74], [0.36, 6.64, 12.68], [-2.32, 4.34, 12.68], [2.69, 6.71, 13.68], [-5.34, 4.26, 13.68], [4.14, 5.54, 14.95], [-3.9, 5.43, 14.95], [-3.9, 2.69, 14.98], [-1.22, 2.79, 14.98], [0.02, 7.0, 16.25], [-2.66, 3.97, 16.25], [-2.23, 1.81, 17.36], [-4.9, 3.68, 17.36], [-5.19, 4.46, 18.88], [2.84, 6.51, 18.88], [-1.55, 4.99, 18.88], [1.13, 5.98, 18.88], [-4.9, 3.68, 20.4], [-2.23, 1.81, 20.4], [-2.66, 3.97, 21.51], [0.02, 7.0, 21.51], [-1.22, 2.79, 22.78], [-3.9, 2.69, 22.78], [-3.9, 5.43, 22.81], [4.14, 5.54, 22.81], [-5.34, 4.26, 24.08], [2.69, 6.71, 24.08], [-2.3, 4.38, 25.14], [0.42, 6.34, 25.28], [0.09, 7.13, 26.78], [-2.59, 3.68, 26.69], [-1.48, 2.32, 27.0], [-4.27, 3.11, 26.77], [0.27, 6.37, 28.33], [-2.39, 4.77, 28.03], [2.59, 6.81, 30.03], [-1.19, 8.83, 30.18], [4.48, 5.87, 30.59], [-4.38, 3.43, 30.1], [2.24, 6.96, 48.47], [1.36, 3.28, 48.46], [-2.22, 5.12, 48.34], [-0.39, 5.83, 48.31], [3.98, 4.39, 48.32], [3.63, 4.2, 45.3], [-0.02, 6.04, 45.29], [-0.88, 2.38, 45.4], [0.94, 3.13, 45.4], [-2.7, 1.63, 45.41], [2.31, 6.89, 42.22], [1.29, 3.34, 42.22], [-2.22, 5.12, 42.22], [-0.5, 6.09, 42.21], [-6.6, 9.62, 42.22], [3.65, 4.14, 39.13], [-0.05, 6.08, 39.13], [-0.88, 2.38, 39.13], [0.84, 3.35, 39.12], [-2.59, 1.39, 39.13], [2.32, 6.92, 36.05], [1.32, 3.24, 36.08], [-2.2, 5.12, 36.14], [-0.41, 5.93, 36.14], [3.96, 4.44, 36.0], [3.48, 4.18, 32.8], [-0.03, 5.92, 33.02], [-0.87, 2.33, 32.68], [0.89, 2.89, 33.29], [-2.75, 1.8, 32.17], [-5.8, 6.96, 48.47], [-1.31, 8.76, 48.46], [-4.9, 10.6, 48.34], [-8.43, 5.83, 48.31], [-4.05, 4.39, 48.32], [-4.41, 4.2, 45.3], [-8.06, 6.04, 45.29], [-3.56, 7.87, 45.4], [-1.74, 8.61, 45.4], [-5.38, 7.12, 45.41], [-5.72, 6.89, 42.22], [-1.38, 8.83, 42.22], [-4.89, 10.6, 42.22], [-8.53, 6.09, 42.21], [-3.92, 4.14, 42.22], [-4.38, 4.14, 39.13], [-8.08, 6.08, 39.13], [-3.55, 7.86, 39.13], [-1.84, 8.83, 39.12], [-5.26, 6.88, 39.13], [-5.75, 6.99, 36.04], [-1.36, 8.79, 36.05], [-4.9, 10.59, 35.99], [-8.4, 5.76, 36.03], [-3.99, 4.31, 36.1], [-4.2, 4.33, 33.06], [-8.0, 6.04, 32.92], [-3.35, 7.96, 32.73], [-1.46, 8.58, 32.35], [-5.11, 7.38, 33.24]], "largest_force_eV_per_A": 0.074}, "notes_on_the_results": {"warnings": ["Bi₂GeO₅'s bare levels, and so the dipole, are those of its partly filled plane, and may be far from a real surface's. So may the line-up, where the crystals hardly bond.", "The joined cell has rearranged, moving an atom of O in Bi₂GeO₅ by 2.1 Å, and another search could end elsewhere.", "Alone, the slab of Bi₂GeO₅ has rearranged, moving an atom of O by 2.2 Å, much as in the joined cell. Its bare levels are that slab's, and the work is measured against it.", "The comparison with measurements had no search of the whole zone, and took every spin–orbit shift from r²SCAN, so it doesn't test how the edges of Bi₂GeO₅ are found here."]}, "run_times": ["structure search with the learned potential PET-MAD and D3 (204 atoms): 1,080 s on 16 vCPUs (AMD EPYC).", "r²SCAN+rVV10 potentials and edges of a bulk crystal in our DFT code, 2 runs (5 to 16 atoms): 7 to 19 s each on 16 vCPUs (AMD EPYC).", "HSE06 band edges of a bulk crystal in our DFT code, 2 runs (5 to 16 atoms): 11 to 34 s each on 16 vCPUs (AMD EPYC, Intel Xeon).", "r²SCAN+rVV10 relaxation of a slab in our DFT code, 3 runs (60 to 204 atoms): 31 to 968 s each on 16 vCPUs (AMD EPYC, Intel Xeon).", "r²SCAN+rVV10 single point of a slab in our DFT code, 3 runs (60 to 204 atoms): 38 to 293 s each on 16 vCPUs (AMD EPYC).", "HSE06 band edges of Bi₂GeO₅, at listed points and over the zone, in our DFT code (16 atoms): 24 s on 16 vCPUs (Intel Xeon).", "HSE06 band edges of Bi₂GeO₅ over the zone, without and with spin–orbit coupling, each started from r²SCAN, in our DFT code (16 atoms): 368 s on 16 vCPUs (Intel Xeon).", "HSE06 band edges of Cs₂HgO₂, at listed points and over the zone, in our DFT code (5 atoms): 11 s on 16 vCPUs (AMD EPYC)."]}